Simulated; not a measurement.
{"formula": "Ca2Ag3GaGe4", "space_group": "P-4m2", "property": "orbital make-up of the electronic states", "method": {"name": "r²SCAN, with Löwdin's projections of the states", "program": "our DFT code", "known_error": "In our tests on 61 crystals, our DFT code and VASP agreed within 0.05 eV on a centre and 1 point on a share nine times in ten, but another choice of orbitals often changes a share by 10 to 60% of itself, and typically moves a centre by 0.1 eV, or by 0.3 for an early metal's d and 0.7 for a metal's p."}, "notes": ["Our DFT code projects the states on free atoms' orbitals, made orthogonal by Löwdin's method, and our own script averages over energy, so counts and shares are approximate.", "A shell's centre is the mean energy of the middle 80% of its filled states, over all its element's atoms, and its marks are the means around their 10% and 90% points. Its count includes its share of the bonds, so a formally empty shell has one too.", "Energies are from the Fermi level, and states are counted down to −12 eV, or −17 for Ga 4s, Ga 4p, Ge 4s and Ge 4p. A shell may have gaps between its marks, so its centre is a mean and needn't be a level. Weight in a distant band can pull a mark far out, and the centre too.", "Densities of states are of both spins, and are converged to about 5%, except beside narrow peaks and in dips. Those at the Fermi level are averaged over about 0.1 eV, so beside a steep edge they take in its tail.", "The rest of the states lies in shells that aren't named, such as most elements' outer s, or in no orbital, as between the atoms. Most metals' empty p shells aren't projected on, so their neighbours' counts and shares take in part of that weight.", "The empty d shell of Ca is projected on for the shares, and not for the counts.", "The d shell of Ca is wide enough to take in part of the neighbours' states, so its weight at the Fermi level can be too high."], "structure": {"cell": {"a": 4.206, "c": 11.532}, "sites": [["Ca", "2g", 0, 0.5, 0.2474], ["Ag", "1a", 0, 0, 0], ["Ag", "2g", 0, 0.5, 0.6438], ["Ga", "1b", 0.5, 0.5, 0], ["Ge", "1c", 0.5, 0.5, 0.5], ["Ge", "1d", 0, 0, 0.5], ["Ge", "2g", 0, 0.5, 0.862]], "relaxed_in": "r²SCAN", "starting_structure": "a guess, made by putting other elements into a known structure and scaling its cell"}, "values": {"filled_shells": {"Ag 4d": {"electrons_per_atom": 9.8, "centre_eV": -5.54, "lower_mark_eV": -6.4, "upper_mark_eV": -4.2}, "Ga 4s": {"electrons_per_atom": 1.1, "centre_eV": -7.12, "lower_mark_eV": -10.8, "upper_mark_eV": -2.9}, "Ga 4p": {"electrons_per_atom": 2.2, "centre_eV": -4.44, "lower_mark_eV": -9.7, "upper_mark_eV": -1.3}, "Ge 4s": {"electrons_per_atom": 1.6, "centre_eV": -8.55, "lower_mark_eV": -10.9, "upper_mark_eV": -2.9}, "Ge 4p": {"electrons_per_atom": 3.3, "centre_eV": -3.05, "lower_mark_eV": -6.9, "upper_mark_eV": -0.7}}, "states_at_the_fermi_level_per_eV_per_atom": 0.25, "mean_states_per_eV_per_atom_in_ranges_from_the_fermi_level": {"−1.5 to 0 eV": 0.36, "−0.3 to 0 eV": 0.25, "0 to 0.3 eV": 0.23, "0 to 1.5 eV": 0.27}, "shares_at_the_fermi_level_percent": {"Ge 4p": 57, "Ca 3d": 14, "Ag 4d": 8, "Ge 4s": 8, "Ga 4p": 2, "Ga 4s": 2, "the rest": 9}, "states_at_the_fermi_level_per_eV_per_atom_of_its_element": {"Ca 3d": 0.18, "Ag 4d": 0.069, "Ga 4s": 0.041, "Ga 4p": 0.051, "Ge 4s": 0.049, "Ge 4p": 0.35}}, "ground_state": {"method": "r²SCAN", "program": "our DFT code", "energy_above_hull_meV_per_atom": 82, "magnetic_order": "none"}, "notes_on_the_results": {"notes": ["Within 1.5 eV of the Fermi level the density of states, per eV and atom and averaged over about 0.1 eV, is highest (0.58) at +1.45 eV. Within 1.5 eV of the Fermi level it is lowest (0.13) at +0.90 eV."]}, "run_times": {"this_property": ["Our DFT code, r²SCAN single point with density of states, 2 runs (10 atoms, 243 k-points, 1,536-point k-mesh for the density of states): 31 to 33 s each on 16 vCPUs (AMD EPYC).", "Of these, the runs added for the analysis of the shells (methods run: r²SCAN) used 8.3 vCPU-minutes.", "Of these, the runs added for the analysis of the Fermi level (methods run: r²SCAN) used 8.8 vCPU-minutes.", "A calculation may also rest on runs that weren't added for it."]}}